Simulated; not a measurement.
{"series": "Adsorption of the hydrogen halides on GaAs(110), with one OH on each top Ga and one H on each top As", "what_changes": "the halogen", "about": "These values are gathered from the members' own records, and the series may have further members that aren't given here. A pair of members is compared in the methods that have both. The methods disagree on it if two put it in opposite orders, each by more than any stated margin, and it's otherwise too close to tell if one is within that margin. Signs are counted likewise. A percentage is null where the mean size is within the margin. Agreement between methods doesn't show that they're right.", "quantities": [{"quantity": "adsorption energy, in eV", "methods_and_checks": ["Plane-wave PAW DFT, with one adsorbate in a periodic slab's cell. A learned potential proposed the poses, r²SCAN+rVV10 relaxed the best, and the other functionals took its lowest structure, which they relaxed again on metals and left as it was elsewhere, so another form may be lower in them. Each value is for the lowest structure found in which the adsorbate stays whole, counted from the clean slab and the free adsorbate, and is negative for binding. A member that reacted in every start, or in effect in its lowest structure, is missing. Reactions weren't searched for and no barrier was calculated, so a member with no remark on a lower product may be only metastable too. Members can also differ in their cell, as each one's coverage shows, and unlike surfaces in their slab's thickness and in how fully they're ended."], "members": [{"member": "HF", "note": "0.7 per nm²; hydrogen-bonded; counted from a metastable form of the clean slab; its class is unchecked against measurements; its own record has a doubt. ", "r²SCAN+rVV10": -0.89, "rev-vdW-DF2": -0.84, "RPBE-D3": -0.75, "HSE06-D3": -0.84, "ωB97M-V": -0.8}, {"member": "HCl", "note": "0.7 per nm²; hydrogen-bonded; counted from a metastable form of the clean slab; the search also met a lower product of a reaction, at -1.35 eV in r²SCAN+rVV10; its class is unchecked against measurements", "r²SCAN+rVV10": -0.21, "rev-vdW-DF2": -0.19, "RPBE-D3": -0.19, "HSE06-D3": -0.22, "ωB97M-V": -0.21}, {"member": "HBr", "note": "0.7 per nm²; hydrogen-bonded; counted from a metastable form of the clean slab; the search also met a lower product of a reaction, at -1.34 eV in r²SCAN+rVV10; its class is unchecked against measurements", "r²SCAN+rVV10": -0.28, "rev-vdW-DF2": -0.26, "RPBE-D3": -0.26, "HSE06-D3": -0.3, "ωB97M-V": -0.27}], "agreement": {"margin": 0.05, "all methods": {"on_each_member's_sign": {"agree": 3, "disagree": 0}, "on_each_pair's_order": {"agree": 3, "disagree": 0}}, "rev-vdW-DF2 against r²SCAN+rVV10": {"on_each_member's_sign": {"agree": 3, "disagree": 0}, "on_each_pair's_order": {"agree": 3, "disagree": 0}, "mean_difference": 0.03, "mean_absolute_difference_as_percent_of_the_mean_size": 6.5, "mean_absolute_difference_in_changes_between_members_as_percent_of_their_mean_size": 4.4}, "RPBE-D3 against r²SCAN+rVV10": {"on_each_member's_sign": {"agree": 3, "disagree": 0}, "on_each_pair's_order": {"agree": 3, "disagree": 0}, "mean_difference": 0.06, "mean_absolute_difference_as_percent_of_the_mean_size": 13.0, "mean_absolute_difference_in_changes_between_members_as_percent_of_their_mean_size": 17.6}, "HSE06-D3 against r²SCAN+rVV10": {"on_each_member's_sign": {"agree": 3, "disagree": 0}, "on_each_pair's_order": {"agree": 3, "disagree": 0}, "mean_difference": 0.00667, "mean_absolute_difference_as_percent_of_the_mean_size": 5.8, "mean_absolute_difference_in_changes_between_members_as_percent_of_their_mean_size": 10.3}, "ωB97M-V against r²SCAN+rVV10": {"on_each_member's_sign": {"agree": 3, "disagree": 0}, "on_each_pair's_order": {"agree": 3, "disagree": 0}, "mean_difference": 0.0333, "mean_absolute_difference_as_percent_of_the_mean_size": 7.2, "mean_absolute_difference_in_changes_between_members_as_percent_of_their_mean_size": 13.2}}}]}